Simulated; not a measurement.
{"material": "P-6m2 LiPd(10-11) on Fd-3m La₂Hf₂O₇(110)", "family": "metals on semiconductors and insulators", "design": {"substrate": "La2Hf2O7", "film": "LiPd", "fit": 1}, "method": "One abrupt interface between two stoichiometric slabs in vacuum, at 0 K, with the film strained to the substrate. Indices are on the axes of each space group's standard setting. Each crystal was relaxed beforehand in r²SCAN+rVV10 in VASP. The learned potential PET-MAD ranked its faces and endings, and with D3 chose the arrangement, and but for magnetic metals and some other magnets set the film's thinning and inner displacements and each slab's far face, which DFT holds as they are. r²SCAN+rVV10 in our DFT code (PAW, 480 eV, dipole correction) relaxed up to 6 Å on each side of the interface, and the same atoms of each slab alone, for up to three pairs of endings. The values are those of the pair with the highest work of separation less the cost of its two cuts, which is the potential's less what the bare slabs gain in DFT. Band edges are those of the unstrained bulk crystals in HSE06, plus any spin–orbit shift from r²SCAN in VASP, lined up by the atoms' potentials in each slab's middle, and followed to the interface along any field there.", "check_against_measurements": {"summary": "The barriers were compared with published measurements on 249 pairs, whatever face was measured and with a pair's two barriers related by its measured gap, and were 0.45 eV off for electrons and 0.53 for holes (root mean square), with the largest misses on wide gaps. Their differences between two substrates under one metal beat predicting none, though for electrons only narrowly without the gaps of over 5 eV, but those between two metals on one substrate didn't: they were 0.44 eV off against 0.38, though 70% of those measured at 0.2 eV or more had the right sign. The works were compared with those of 62 pairs, mostly from liquid drops on ceramics or glass and then raised by 28% (the median by which the solid metals' calculated surface energies exceed their liquids' measured surface tensions), and were 0.76 J/m² too high on average, most of all on nitrides, SiC and diamond, and their differences were worse than predicting none (1.04 against 0.54 J/m²). The dipole is unchecked. Where two metals' barriers were calculated to differ by 0.65 eV or more, the measured difference was typically a third of that, so a ranking of metals is the calculation's, and may not hold in real contacts. The 25 electron barriers that were calculated at 0.6 eV or less, with 1.5 eV or more for holes, were 0.5 eV too low on average. About a fifth of the library was added after this comparison: most of its magnets, ordered alloys and semimetals, every crystal of over 24 atoms, and those with Pr, Nd or a noble gas. Eleven electron barriers with those metals, seven of them Cr's, were then 0.77 eV off, or 0.43 without Cr on BN, which was 2.2 eV too low. Three more were stopped unfinished.", "properties": {"electron barrier": {"bar": "missed, with an error in a change of substrate of 0.63 eV, against a bar of 0.40 and 1.31 for predicting no change", "least_change_taken_as_resolved": "0.65 eV"}, "hole barrier": {"bar": "missed, with an error in a change of substrate of 0.80 eV, against a bar of 0.40 and 1.71 for predicting no change", "least_change_taken_as_resolved": "0.8 eV"}}, "failed": {"a barrier's change between two metals on one substrate": "an error of 0.44 eV, against a bar of 0.40 and 0.38 for predicting no change", "work of separation": "an error in a change of 1.04 J/m², against a bar of 0.45 and 0.54 for predicting no change"}}, "known_limit": "Against measurements of liquid metals on crystals with a gap, this method's works of separation did worse than predicting no change. They are those of ideal, clean faces, and can be many times the measured ones, above all on diamond, SiC and nitrides. Our DFT code often warns that a k-mesh, which is shifted off Γ, lacks the crystal's symmetry. For 107 bulk crystals with that warning, the HSE06 gaps were within 0.1 eV of VASP's. Its effect on the slabs is untested.", "warnings": ["Nothing tests how far the two crystals would react in time, or whether this interface could be grown. Other faces, endings or oxygen contents can give very different values."], "caution": "Some of these results are doubtful; see the notes after them.", "substrate": {"formula": "La2Hf2O7", "space_group": "Fd-3m", "lattice_lengths_A": [10.736, 10.736, 10.736], "face": "(110)", "cells_in_the_ending": 1, "outer_planes_before_relaxing": "O₂, LaHf at 0.3 Å, O₂ at 0.7 Å, La₂Hf₂O₆ at 2.2 Å (the cut goes through a plane of O₄, and leaves it partly filled, with O₂)", "on_the_relaxed_bare_face": "each element's outermost atom lies at a depth of 0.0 Å for O, 0.2 Å for La and 0.3 Å for Hf", "hse06_gap_eV": 5.9, "r2scan_rvv10_gap_without_spin_orbit_coupling_eV": 4.76, "spin_orbit_coupling_included": true, "bare_ionisation_energy_eV": 6.66, "bare_electron_affinity_eV": 0.76}, "film": {"formula": "LiPd", "space_group": "P-6m2", "lattice_lengths_A": [2.76, 2.76, 4.127], "face": "(10-11)", "cells_in_the_ending": 1, "outer_planes_before_relaxing": "Li, Pd at 0.3 Å, Li at 2.1 Å, Pd at 2.4 Å", "on_the_relaxed_bare_face": "each element's outermost atom lies at a depth of 0.0 Å for Li and 2.0 Å for Pd", "note": "The lattice lengths are the unstrained crystal's, and the bare levels the strained film's.", "bare_work_function_eV": 3.34}, "fit": "12 cells of LiPd(10-11) on 2 of La₂Hf₂O₇(110), with [1-10-1] along [1-1-2], in 163.0 Å² and 364 atoms; the film is strained by +4.5% and −1.2% in the plane and −1.3% along its normal", "values": {"electron_barrier_eV": 1.83, "hole_barrier_eV": 4.07, "work_of_separation_J_per_m2": 0.91, "shortest_distance_across_A": 1.9, "interface_dipole_eV": 0.75}, "standard_errors": {}, "definitions": {"electron_barrier_eV": "The substrate's conduction edge less the Fermi level.", "hole_barrier_eV": "The Fermi level less the substrate's valence edge.", "work_of_separation_J_per_m2": "The energy to part the interface into two relaxed slabs, with the film still strained.", "shortest_distance_across_A": "The shortest distance between an atom of the substrate and one of the film.", "interface_dipole_eV": "How far joining raises the film's levels against the substrate's, from where a common vacuum level puts them."}, "search": ["the learned potential PET-MAD, with D3's dispersion, relaxed 32 placings, and has a work of separation of 1.03 J/m² for this one", "La₂Hf₂O₇ ends, before relaxing and in one cell of its face, in O₂, LaHf at 0.3 Å, O₂ at 0.7 Å, La₂Hf₂O₆ at 2.2 Å (the cut goes through a plane of O₄, and leaves it partly filled, with O₂)", "LiPd ends, before relaxing and in one cell of its face, in Li, Pd at 0.3 Å, Li at 2.1 Å, Pd at 2.4 Å"], "other_endings": [], "bonding": "shortest distance across 1.90 Å (Li–O, the film's atom first); contacts within 1.17 times their covalent radii and 0.7 Å of both atoms' shortest: Li–O 6.1 per nm² at 1.90–2.26 Å, Pd–O 0.6 per nm² at 2.21 Å, Pd–La 1.8 per nm² at 2.71–3.15 Å, Pd–Hf 1.8 per nm² at 2.81–3.32 Å, Li–La 0.6 per nm² at 3.23 Å", "structure": {"cell_A": [[7.592, 10.736, 0.0], [-7.592, 10.736, 0.0], [0.0, 0.0, 44.8]], "symbols": "O O La Hf O O La La Hf Hf O O O O O O O O O O La La Hf Hf O O O O La La Hf Hf O O O O O O O O O O La La Hf Hf O O O O La La Hf Hf O O O O O O O O O O La La Hf Hf O O O O La La Hf Hf O O O O O O O O O O La La Hf Hf O O O O La La Hf Hf O O O O O O O O La Hf O O O O La Hf O O La La Hf Hf O O O O O O O O O O La La Hf Hf O O O O La La Hf Hf O O O O O O O O O O La La Hf Hf O O O O La La Hf Hf O O O O O O O O O O La La Hf Hf O O O O La La Hf Hf O O O O O O O O O O La La Hf Hf O O O O La La Hf Hf O O O O O O O O La Hf O O Pd Li Pd Li Pd Li Pd Li Pd Li Pd Li Pd Li Pd Li Pd Li Pd Li Pd Li Pd Li Pd Li Pd Li Pd Li Pd Li Pd Li Pd Li Pd Li Pd Li Pd Li Pd Li Pd Li Pd Li Pd Li Pd Li Pd Li Pd Li Pd Li Pd Li Pd Li Pd Li Pd Li Pd Li Pd Li Pd Li Pd Li Pd Li Pd Li Pd Li Pd Li Pd Li Pd Li Pd Li Pd Li Pd Li Pd Li Pd Li Pd Li Pd Li Pd Li Pd Li Pd Li Pd Li Pd Li Pd Li Pd Li Pd Li Pd Li Pd Li Pd Li Pd Li Pd Li Pd Li Pd Li Pd Li Pd Li Pd Li Pd Li Pd Li Pd Li Pd Li", "substrate_atoms": 220, "positions_from_the_learned_potential_A": [[-1.69, 18.84, 6.75], [1.69, 8.11, 6.75], [3.79, 9.57, 6.96], [-0.0, 19.97, 7.09], [-6.12, 10.75, 7.31], [-1.47, 10.75, 7.31], [1.92, 6.7, 8.72], [-1.92, 17.43, 8.72], [-5.79, 11.94, 8.91], [-1.8, 11.94, 8.91], [3.79, 8.3, 8.78], [0.0, 16.24, 8.86], [0.0, 12.86, 8.84], [-3.8, 11.46, 8.59], [0.0, 19.28, 8.91], [-3.8, 15.92, 8.83], [1.58, 10.7, 10.41], [-5.34, 13.44, 10.28], [-2.26, 13.44, 10.27], [6.01, 10.7, 10.42], [-0.0, 14.78, 10.58], [3.8, 9.26, 10.82], [-0.0, 9.32, 10.8], [-3.8, 14.83, 10.6], [-1.58, 18.81, 11.09], [-2.24, 16.1, 11.1], [2.24, 5.36, 11.1], [1.58, 8.07, 11.09], [-1.9, 12.08, 12.62], [-5.69, 12.08, 12.62], [-1.9, 17.45, 12.62], [1.9, 6.71, 12.62], [-0.0, 13.42, 12.62], [3.8, 10.74, 12.62], [3.8, 7.57, 12.62], [-0.0, 5.85, 12.62], [-3.8, 13.9, 12.62], [-0.0, 10.26, 12.62], [-2.24, 16.1, 14.18], [-1.56, 18.79, 14.18], [1.56, 8.05, 14.18], [2.24, 5.37, 14.18], [3.8, 9.39, 14.52], [-0.0, 4.03, 14.52], [-3.8, 14.76, 14.52], [-0.0, 9.39, 14.52], [-5.35, 13.42, 14.86], [1.56, 10.74, 14.86], [6.03, 10.74, 14.86], [-2.24, 13.42, 14.86], [1.9, 6.71, 16.42], [-1.9, 17.45, 16.42], [-5.69, 12.08, 16.42], [-1.9, 12.08, 16.42], [3.8, 8.05, 16.42], [0.0, 5.37, 16.42], [0.0, 2.2, 16.42], [-3.8, 11.22, 16.42], [0.0, 8.53, 16.42], [-3.8, 15.62, 16.42], [-6.03, 10.74, 17.98], [-5.35, 13.42, 17.98], [-2.24, 13.42, 17.98], [-1.56, 10.74, 17.98], [-0.0, 4.03, 18.32], [3.8, 9.39, 18.32], [-0.0, 9.39, 18.32], [-3.8, 14.76, 18.32], [-1.56, 18.79, 18.66], [-2.24, 16.1, 18.66], [2.24, 5.37, 18.66], [1.56, 8.05, 18.66], [-1.92, 12.17, 20.18], [-5.68, 12.16, 20.16], [-1.88, 17.4, 20.2], [1.89, 6.67, 20.18], [-0.01, 2.74, 20.3], [-3.8, 10.78, 20.2], [3.8, 7.55, 20.21], [0.0, 5.87, 20.2], [-3.79, 13.93, 20.26], [0.02, 10.31, 20.21], [-2.22, 16.1, 21.77], [-1.54, 18.84, 21.67], [1.57, 8.09, 21.71], [2.22, 5.38, 21.77], [3.87, 9.21, 21.99], [0.01, 4.03, 22.33], [-3.77, 14.86, 22.26], [0.0, 9.38, 22.02], [-5.36, 13.5, 22.55], [-5.96, 10.71, 22.44], [-1.6, 10.74, 22.43], [-2.22, 13.47, 22.59], [1.95, 6.77, 23.89], [-1.96, 17.36, 24.39], [-5.74, 12.01, 23.89], [-1.82, 11.97, 23.96], [3.88, 8.25, 24.1], [0.02, 5.52, 24.16], [0.0, 2.13, 24.02], [-3.79, 11.69, 24.38], [0.02, 8.52, 23.9], [-3.82, 15.92, 24.02], [-6.01, 10.82, 25.52], [-1.58, 10.52, 25.4], [3.85, 9.74, 25.9], [-0.15, 9.13, 25.78], [-1.36, 18.8, 26.37], [1.43, 7.75, 26.19], [-1.69, 8.11, 6.75], [1.69, 18.85, 6.75], [-3.8, 9.57, 6.96], [-0.0, 9.23, 7.09], [1.48, 10.75, 7.31], [6.12, 10.75, 7.31], [1.92, 17.43, 8.72], [-1.92, 6.7, 8.72], [1.8, 11.94, 8.91], [5.79, 11.94, 8.91], [-3.8, 8.3, 8.78], [0.0, 5.51, 8.86], [0.0, 2.12, 8.84], [3.8, 11.46, 8.59], [0.0, 8.55, 8.91], [3.8, 15.92, 8.83], [-6.01, 10.7, 10.41], [2.26, 13.44, 10.28], [5.34, 13.44, 10.27], [-1.58, 10.7, 10.42], [-0.0, 4.04, 10.58], [-3.8, 9.26, 10.82], [-0.0, 20.06, 10.8], [3.79, 14.83, 10.6], [-1.58, 8.07, 11.09], [-2.24, 5.36, 11.1], [2.24, 16.1, 11.1], [1.58, 18.81, 11.09], [5.69, 12.08, 12.62], [1.9, 12.08, 12.62], [-1.9, 6.71, 12.62], [1.9, 17.45, 12.62], [-0.0, 2.68, 12.62], [-3.8, 10.74, 12.62], [-3.8, 7.57, 12.62], [-0.0, 16.59, 12.62], [3.8, 13.9, 12.62], [0.0, 20.99, 12.62], [-2.24, 5.37, 14.18], [-1.56, 8.05, 14.18], [1.56, 18.79, 14.18], [2.24, 16.1, 14.18], [-3.8, 9.39, 14.52], [-0.0, 14.76, 14.52], [3.8, 14.76, 14.52], [-0.0, 20.13, 14.52], [2.24, 13.42, 14.86], [-6.03, 10.74, 14.86], [-1.56, 10.74, 14.86], [5.35, 13.42, 14.86], [1.9, 17.45, 16.42], [-1.9, 6.71, 16.42], [1.9, 12.08, 16.42], [5.69, 12.08, 16.42], [-3.8, 8.05, 16.42], [0.0, 16.1, 16.42], [0.0, 12.94, 16.42], [3.8, 11.22, 16.42], [0.0, 19.27, 16.42], [3.8, 15.62, 16.42], [1.56, 10.74, 17.98], [2.24, 13.42, 17.98], [5.35, 13.42, 17.98], [6.03, 10.74, 17.98], [-0.0, 14.76, 18.32], [-3.8, 9.39, 18.32], [-0.0, 20.13, 18.32], [3.8, 14.76, 18.32], [-1.56, 8.05, 18.66], [-2.24, 5.37, 18.66], [2.24, 16.1, 18.66], [1.56, 18.79, 18.66], [5.67, 12.15, 20.16], [1.92, 12.14, 20.18], [-1.89, 6.67, 20.17], [1.88, 17.4, 20.2], [0.0, 13.46, 20.29], [3.8, 10.75, 20.23], [-3.8, 7.55, 20.22], [0.0, 16.58, 20.2], [3.78, 13.9, 20.26], [0.01, 21.04, 20.22], [-2.24, 5.33, 21.71], [-1.56, 8.09, 21.69], [1.56, 18.79, 21.74], [2.21, 16.07, 21.75], [-3.83, 9.26, 21.97], [-0.03, 14.81, 22.3], [3.76, 14.81, 22.25], [0.01, 20.07, 22.03], [2.21, 13.44, 22.62], [1.59, 10.71, 22.5], [5.98, 10.7, 22.46], [5.35, 13.47, 22.58], [1.95, 17.39, 24.12], [-1.97, 6.73, 23.79], [1.79, 11.96, 23.98], [5.78, 11.98, 23.91], [-3.79, 8.31, 24.02], [-0.02, 16.21, 24.11], [-0.01, 12.86, 24.2], [3.79, 11.64, 24.36], [-0.04, 19.32, 23.96], [3.81, 15.91, 23.97], [1.4, 10.62, 25.59], [6.14, 10.8, 25.58], [-3.86, 9.63, 25.94], [0.15, 20.08, 25.77], [-1.61, 7.6, 25.96], [1.83, 18.85, 25.98], [1.9, 10.59, 38.05], [4.41, 11.32, 38.05], [3.49, 9.57, 36.1], [5.99, 10.27, 35.85], [4.39, 11.22, 34.09], [2.53, 9.25, 33.8], [5.99, 10.2, 32.15], [3.45, 10.97, 31.76], [2.47, 9.18, 30.21], [5.07, 9.96, 29.93], [3.48, 10.87, 28.29], [1.63, 8.76, 27.91], [1.27, 13.27, 38.05], [3.78, 14.0, 38.05], [2.86, 12.25, 36.1], [5.36, 12.96, 35.85], [3.76, 13.9, 34.09], [1.9, 11.93, 33.8], [5.31, 12.87, 32.09], [2.8, 13.63, 31.71], [1.78, 11.89, 30.05], [4.47, 12.7, 29.68], [2.7, 13.51, 28.03], [1.07, 11.58, 27.25], [0.64, 15.96, 38.05], [3.15, 16.68, 38.05], [2.23, 14.93, 36.1], [-2.86, 4.9, 35.85], [3.13, 16.59, 34.09], [1.27, 14.62, 33.8], [-2.94, 4.82, 32.08], [2.18, 16.29, 31.72], [1.15, 14.55, 29.97], [3.72, 15.35, 29.62], [1.99, 16.19, 27.97], [0.14, 14.46, 27.21], [-1.89, 5.22, 38.05], [0.62, 5.95, 38.05], [-0.3, 4.2, 36.1], [2.2, 4.9, 35.85], [0.6, 5.85, 34.09], [-1.26, 3.88, 33.8], [2.17, 4.81, 32.11], [-0.35, 5.53, 31.74], [-1.38, 3.78, 30.11], [1.33, 4.49, 29.79], [-0.3, 5.48, 28.35], [-2.22, 3.77, 27.61], [0.0, 18.64, 38.05], [-5.08, 8.63, 38.05], [1.59, 17.62, 36.1], [-3.5, 7.59, 35.85], [-5.1, 8.53, 34.09], [0.64, 17.3, 33.8], [-3.54, 7.52, 32.08], [1.62, 18.95, 31.73], [0.54, 17.22, 30.03], [-4.42, 7.25, 29.6], [1.37, 18.87, 28.08], [-0.66, 17.36, 27.46], [-2.53, 7.9, 38.05], [-0.01, 8.63, 38.05], [-0.94, 6.88, 36.1], [1.57, 7.59, 35.85], [-0.03, 8.53, 34.09], [-1.89, 6.57, 33.8], [1.55, 7.5, 32.16], [-0.96, 8.27, 31.7], [-2.04, 6.48, 30.09], [0.67, 7.22, 29.9], [-0.88, 8.25, 28.33], [-0.09, 6.25, 26.07], [6.96, 10.59, 38.05], [-5.71, 11.32, 38.05], [-6.63, 9.57, 36.1], [-4.13, 10.27, 35.85], [-5.73, 11.22, 34.09], [0.0, 19.99, 33.8], [-4.16, 10.21, 32.07], [-6.64, 10.89, 31.77], [-0.02, 19.91, 30.14], [-5.0, 9.89, 29.63], [-6.77, 10.85, 28.14], [-1.26, 19.69, 28.05], [-3.16, 10.59, 38.05], [-0.65, 11.32, 38.05], [-1.57, 9.57, 36.1], [0.93, 10.27, 35.85], [-0.67, 11.22, 34.09], [-2.53, 9.25, 33.8], [0.89, 10.22, 32.11], [-1.6, 10.94, 31.74], [-2.61, 9.21, 30.07], [0.01, 10.05, 29.72], [-1.81, 10.85, 27.96], [-2.56, 6.72, 27.37], [-1.26, 2.54, 38.05], [1.25, 3.26, 38.05], [0.33, 1.51, 36.1], [-4.76, 12.96, 35.85], [1.23, 3.17, 34.09], [-0.63, 1.2, 33.8], [-4.76, 12.89, 32.09], [0.27, 2.84, 31.79], [-0.72, 1.11, 30.07], [-5.77, 12.59, 29.88], [0.29, 2.83, 28.17], [6.14, 11.71, 27.29], [-3.79, 13.27, 38.05], [-1.28, 14.0, 38.05], [-2.2, 12.25, 36.1], [0.3, 12.96, 35.85], [-1.3, 13.9, 34.09], [-3.16, 11.93, 33.8], [0.25, 12.89, 32.05], [-2.21, 13.6, 31.71], [-3.22, 11.87, 30.03], [-0.65, 12.63, 29.54], [-2.37, 13.56, 27.96], [-4.43, 12.14, 27.81], [3.17, 5.22, 38.05], [-1.91, 16.68, 38.05], [-2.84, 14.93, 36.1], [-0.33, 15.64, 35.85], [-1.93, 16.59, 34.09], [-3.79, 14.62, 33.8], [-0.38, 15.56, 32.05], [-2.88, 16.2, 31.78], [-3.87, 14.51, 30.0], [-1.26, 15.25, 29.59], [-2.98, 16.22, 28.04], [2.65, 3.94, 27.48], [2.53, 7.9, 38.05], [5.05, 8.63, 38.05], [4.12, 6.88, 36.1], [-0.97, 18.32, 35.85], [5.03, 8.53, 34.09], [3.17, 6.57, 33.8], [-0.97, 18.25, 32.11], [4.12, 8.19, 31.79], [3.05, 6.43, 30.1], [-1.92, 17.8, 29.9], [4.07, 8.13, 28.31], [2.15, 6.54, 27.46]], "relaxed_positions_A": [[-1.69, 18.84, 6.75], [1.69, 8.11, 6.75], [3.79, 9.57, 6.96], [-0.0, 19.97, 7.09], [-6.12, 10.75, 7.31], [-1.47, 10.75, 7.31], [1.92, 6.7, 8.72], [-1.92, 17.43, 8.72], [-5.79, 11.94, 8.91], [-1.8, 11.94, 8.91], [3.79, 8.3, 8.78], [0.0, 16.24, 8.86], [0.0, 12.86, 8.84], [-3.8, 11.46, 8.59], [0.0, 19.28, 8.91], [-3.8, 15.92, 8.83], [1.58, 10.7, 10.41], [-5.34, 13.44, 10.28], [-2.26, 13.44, 10.27], [6.01, 10.7, 10.42], [-0.0, 14.78, 10.58], [3.8, 9.26, 10.82], [-0.0, 9.32, 10.8], [-3.8, 14.83, 10.6], [-1.58, 18.81, 11.09], [-2.24, 16.1, 11.1], [2.24, 5.36, 11.1], [1.58, 8.07, 11.09], [-1.9, 12.08, 12.62], [-5.69, 12.08, 12.62], [-1.9, 17.45, 12.62], [1.9, 6.71, 12.62], [0.0, 13.42, 12.62], [3.8, 10.74, 12.62], [3.8, 7.57, 12.62], [0.0, 5.85, 12.62], [-3.8, 13.9, 12.62], [0.0, 10.26, 12.62], [-2.24, 16.1, 14.18], [-1.56, 18.79, 14.18], [1.56, 8.05, 14.18], [2.24, 5.37, 14.18], [3.8, 9.39, 14.52], [0.0, 4.03, 14.52], [-3.8, 14.76, 14.52], [0.0, 9.39, 14.52], [-5.35, 13.42, 14.86], [1.56, 10.74, 14.86], [6.03, 10.74, 14.86], [-2.24, 13.42, 14.86], [1.9, 6.71, 16.42], [-1.9, 17.45, 16.42], [-5.69, 12.08, 16.42], [-1.9, 12.08, 16.42], [3.8, 8.05, 16.42], [0.0, 5.37, 16.42], [0.0, 2.2, 16.42], [-3.8, 11.22, 16.42], [0.0, 8.53, 16.42], [-3.8, 15.62, 16.42], [-6.03, 10.74, 17.98], [-5.35, 13.42, 17.98], [-2.24, 13.42, 17.98], [-1.56, 10.74, 17.98], [0.0, 4.03, 18.32], [3.8, 9.39, 18.32], [0.0, 9.39, 18.32], [-3.8, 14.76, 18.32], [-1.56, 18.79, 18.66], [-2.24, 16.1, 18.66], [2.24, 5.37, 18.66], [1.56, 8.05, 18.66], [-1.92, 12.17, 20.22], [-5.68, 12.17, 20.2], [-1.88, 17.4, 20.21], [1.89, 6.68, 20.2], [-0.01, 2.75, 20.29], [-3.8, 10.78, 20.19], [3.8, 7.56, 20.22], [0.0, 5.89, 20.18], [-3.79, 13.94, 20.25], [0.02, 10.29, 20.21], [-2.22, 16.09, 21.76], [-1.54, 18.84, 21.67], [1.58, 8.07, 21.73], [2.22, 5.37, 21.77], [3.89, 9.22, 22.03], [0.01, 4.01, 22.36], [-3.78, 14.85, 22.26], [-0.0, 9.35, 22.03], [-5.36, 13.48, 22.52], [-5.96, 10.72, 22.42], [-1.6, 10.73, 22.41], [-2.23, 13.45, 22.54], [1.94, 6.76, 23.92], [-1.96, 17.32, 24.47], [-5.75, 12.0, 23.89], [-1.82, 11.95, 23.93], [3.89, 8.21, 24.11], [0.01, 5.51, 24.17], [-0.0, 2.11, 23.99], [-3.79, 11.63, 24.28], [-0.0, 8.49, 23.9], [-3.82, 15.88, 24.02], [-5.99, 10.8, 25.49], [-1.57, 10.48, 25.32], [3.8, 9.7, 25.94], [-0.15, 9.11, 25.8], [-1.29, 18.74, 26.37], [1.47, 7.79, 26.18], [-1.69, 8.11, 6.75], [1.69, 18.85, 6.75], [-3.8, 9.57, 6.96], [-0.0, 9.23, 7.09], [1.48, 10.75, 7.31], [6.12, 10.75, 7.31], [1.92, 17.43, 8.72], [-1.92, 6.7, 8.72], [1.8, 11.94, 8.91], [5.79, 11.94, 8.91], [-3.8, 8.3, 8.78], [0.0, 5.51, 8.86], [0.0, 2.12, 8.84], [3.8, 11.46, 8.59], [0.0, 8.55, 8.91], [3.8, 15.92, 8.83], [-6.01, 10.7, 10.41], [2.26, 13.44, 10.28], [5.34, 13.44, 10.27], [-1.58, 10.7, 10.42], [-0.0, 4.04, 10.58], [-3.8, 9.26, 10.82], [-0.0, 20.06, 10.8], [3.79, 14.83, 10.6], [-1.58, 8.07, 11.09], [-2.24, 5.36, 11.1], [2.24, 16.1, 11.1], [1.58, 18.81, 11.09], [5.69, 12.08, 12.62], [1.9, 12.08, 12.62], [-1.9, 6.71, 12.62], [1.9, 17.45, 12.62], [0.0, 2.68, 12.62], [-3.8, 10.74, 12.62], [-3.8, 7.57, 12.62], [0.0, 16.59, 12.62], [3.8, 13.9, 12.62], [0.0, 20.99, 12.62], [-2.24, 5.37, 14.18], [-1.56, 8.05, 14.18], [1.56, 18.79, 14.18], [2.24, 16.1, 14.18], [-3.8, 9.39, 14.52], [0.0, 14.76, 14.52], [3.8, 14.76, 14.52], [0.0, 20.13, 14.52], [2.24, 13.42, 14.86], [-6.03, 10.74, 14.86], [-1.56, 10.74, 14.86], [5.35, 13.42, 14.86], [1.9, 17.45, 16.42], [-1.9, 6.71, 16.42], [1.9, 12.08, 16.42], [5.69, 12.08, 16.42], [-3.8, 8.05, 16.42], [0.0, 16.1, 16.42], [0.0, 12.94, 16.42], [3.8, 11.22, 16.42], [0.0, 19.27, 16.42], [3.8, 15.62, 16.42], [1.56, 10.74, 17.98], [2.24, 13.42, 17.98], [5.35, 13.42, 17.98], [6.03, 10.74, 17.98], [0.0, 14.76, 18.32], [-3.8, 9.39, 18.32], [0.0, 20.13, 18.32], [3.8, 14.76, 18.32], [-1.56, 8.05, 18.66], [-2.24, 5.37, 18.66], [2.24, 16.1, 18.66], [1.56, 18.79, 18.66], [5.67, 12.15, 20.21], [1.92, 12.14, 20.23], [-1.89, 6.67, 20.18], [1.88, 17.4, 20.21], [0.01, 13.46, 20.28], [3.8, 10.74, 20.24], [-3.8, 7.56, 20.21], [-0.0, 16.6, 20.18], [3.79, 13.9, 20.25], [0.01, 21.04, 20.22], [-2.23, 5.32, 21.71], [-1.56, 8.07, 21.69], [1.57, 18.78, 21.75], [2.2, 16.06, 21.74], [-3.83, 9.29, 21.99], [-0.03, 14.8, 22.31], [3.77, 14.81, 22.25], [0.01, 20.06, 22.04], [2.23, 13.42, 22.6], [1.57, 10.71, 22.49], [6.0, 10.7, 22.46], [5.33, 13.44, 22.58], [1.94, 17.43, 24.11], [-1.97, 6.73, 23.81], [1.79, 11.94, 23.98], [5.77, 11.96, 23.92], [-3.79, 8.3, 24.01], [-0.02, 16.23, 24.07], [-0.01, 12.86, 24.13], [3.78, 11.5, 24.26], [-0.01, 19.34, 23.97], [3.79, 15.91, 23.96], [1.38, 10.63, 25.59], [6.13, 10.78, 25.6], [-3.83, 9.63, 25.94], [0.17, 20.08, 25.8], [-1.63, 7.6, 25.98], [1.84, 18.86, 25.99], [1.93, 10.59, 38.2], [4.44, 11.32, 38.2], [3.52, 9.57, 36.26], [6.02, 10.27, 36.0], [4.42, 11.22, 34.24], [2.56, 9.25, 33.95], [6.0, 10.18, 32.27], [3.48, 10.94, 31.89], [2.45, 9.17, 30.33], [5.08, 9.93, 30.0], [3.45, 10.83, 28.38], [1.59, 8.75, 27.99], [1.3, 13.27, 38.2], [3.81, 14.0, 38.2], [2.89, 12.25, 36.26], [5.39, 12.96, 36.0], [3.79, 13.9, 34.24], [1.93, 11.93, 33.95], [5.32, 12.86, 32.24], [2.83, 13.61, 31.84], [1.77, 11.85, 30.18], [4.48, 12.66, 29.78], [2.69, 13.48, 28.19], [1.07, 11.56, 27.27], [0.67, 15.96, 38.2], [3.18, 16.68, 38.2], [2.26, 14.93, 36.26], [-2.83, 4.9, 36.0], [3.16, 16.59, 34.24], [1.3, 14.62, 33.95], [-2.91, 4.81, 32.22], [2.2, 16.27, 31.85], [1.13, 14.51, 30.13], [3.75, 15.33, 29.76], [2.02, 16.15, 28.14], [0.13, 14.41, 27.37], [-1.86, 5.22, 38.2], [0.65, 5.95, 38.2], [-0.27, 4.2, 36.26], [2.23, 4.9, 36.0], [0.63, 5.85, 34.24], [-1.23, 3.88, 33.95], [2.17, 4.8, 32.25], [-0.33, 5.52, 31.88], [-1.38, 3.76, 30.22], [1.32, 4.47, 29.88], [-0.33, 5.43, 28.41], [-2.35, 3.73, 27.68], [0.03, 18.64, 38.2], [-5.05, 8.63, 38.2], [1.62, 17.62, 36.26], [-3.47, 7.59, 36.0], [-5.07, 8.53, 34.24], [0.67, 17.3, 33.95], [-3.52, 7.5, 32.2], [1.64, 18.93, 31.84], [0.53, 17.19, 30.15], [-4.4, 7.23, 29.7], [1.38, 18.83, 28.16], [-0.65, 17.31, 27.51], [-2.5, 7.9, 38.2], [0.02, 8.63, 38.2], [-0.91, 6.88, 36.26], [1.6, 7.59, 36.0], [-0.0, 8.53, 34.24], [-1.86, 6.57, 33.95], [1.55, 7.5, 32.29], [-0.94, 8.25, 31.83], [-2.02, 6.46, 30.19], [0.66, 7.21, 29.98], [-0.88, 8.24, 28.38], [-0.14, 6.2, 26.11], [6.99, 10.59, 38.2], [-5.68, 11.32, 38.2], [-6.6, 9.57, 36.26], [-4.1, 10.27, 36.0], [-5.7, 11.22, 34.24], [0.03, 19.99, 33.95], [-4.16, 10.18, 32.2], [-6.62, 10.87, 31.89], [-0.05, 19.86, 30.25], [-5.0, 9.85, 29.69], [-6.84, 10.8, 28.27], [-1.27, 19.58, 28.08], [-3.13, 10.59, 38.2], [-0.62, 11.32, 38.2], [-1.54, 9.57, 36.26], [0.96, 10.27, 36.0], [-0.64, 11.22, 34.24], [-2.5, 9.25, 33.95], [0.89, 10.2, 32.25], [-1.6, 10.92, 31.86], [-2.62, 9.17, 30.18], [0.01, 10.02, 29.81], [-1.86, 10.81, 28.09], [-2.57, 6.67, 27.4], [-1.23, 2.54, 38.2], [1.28, 3.26, 38.2], [0.36, 1.51, 36.26], [-4.73, 12.96, 36.0], [1.26, 3.17, 34.24], [-0.6, 1.2, 33.95], [-4.76, 12.87, 32.24], [0.29, 2.83, 31.92], [-0.74, 1.09, 30.22], [-5.78, 12.58, 29.99], [0.25, 2.77, 28.27], [6.09, 11.67, 27.33], [-3.76, 13.27, 38.2], [-1.25, 14.0, 38.2], [-2.17, 12.25, 36.26], [0.33, 12.96, 36.0], [-1.27, 13.9, 34.24], [-3.13, 11.93, 33.95], [0.25, 12.88, 32.19], [-2.19, 13.57, 31.83], [-3.28, 11.83, 30.14], [-0.65, 12.6, 29.62], [-2.44, 13.53, 28.07], [-4.56, 12.12, 27.86], [3.2, 5.22, 38.2], [-1.88, 16.68, 38.2], [-2.8, 14.93, 36.26], [-0.3, 15.64, 36.0], [-1.9, 16.59, 34.24], [-3.76, 14.62, 33.95], [-0.37, 15.55, 32.19], [-2.86, 16.18, 31.9], [-3.89, 14.48, 30.14], [-1.27, 15.22, 29.7], [-3.02, 16.2, 28.18], [2.6, 3.94, 27.57], [2.57, 7.9, 38.2], [5.08, 8.63, 38.2], [4.15, 6.88, 36.26], [-0.93, 18.32, 36.0], [5.06, 8.53, 34.24], [3.2, 6.57, 33.95], [-0.95, 18.23, 32.25], [4.14, 8.17, 31.91], [3.04, 6.41, 30.24], [-1.92, 17.78, 29.99], [4.02, 8.11, 28.44], [2.1, 6.56, 27.49]], "largest_force_eV_per_A": 0.051}, "notes_on_the_results": {"warnings": ["La₂Hf₂O₇'s bare levels, and so the dipole, are those of its partly filled plane, and may be far from a real surface's. So may the line-up, where the crystals hardly bond.", "The joined cell has rearranged, moving an atom of Li in LiPd by 3.3 Å, and another search could end elsewhere.", "Alone, the slab of LiPd has rearranged, moving an atom of Li by 3.1 Å. Its bare levels are that slab's, and the work is measured against it."]}, "run_times": ["structure search with the learned potential PET-MAD and D3 (364 atoms): 1,286 s on 16 vCPUs (AMD EPYC).", "r²SCAN+rVV10 potentials and edges of a bulk crystal in our DFT code (22 atoms): 9 s on 16 vCPUs (AMD EPYC).", "HSE06 band edges of a bulk crystal in our DFT code (22 atoms): 20 s on 60 vCPUs (AMD EPYC).", "r²SCAN+rVV10 relaxation of a slab in our DFT code (364 atoms): 3,137 s on 60 vCPUs (Intel Xeon).", "r²SCAN+rVV10 single point of a slab in our DFT code (364 atoms): 321 s on 60 vCPUs (AMD EPYC).", "r²SCAN+rVV10 relaxation of a slab in our DFT code, 2 runs (144 to 220 atoms): 247 to 615 s each on 16 vCPUs (Intel Xeon).", "r²SCAN+rVV10 single point of a slab in our DFT code, 2 runs (144 to 220 atoms): 111 to 432 s each on 16 vCPUs (Intel Xeon).", "r²SCAN+rVV10 relaxation of a slab in our DFT code, with no result as it stopped with an error, 2 runs: 539 to 875 s each on 16 vCPUs (Intel Xeon).", "r²SCAN+rVV10 single point of a slab in our DFT code, with no result as it stopped with an error, 2 runs: 629 to 639 s each on 16 vCPUs (Intel Xeon)."]}